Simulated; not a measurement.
{"series": "Adsorption of the hydrides of group 16 on amorphous HfO₂ with 6.7 OH per nm², beyond DFT", "what_changes": "the element", "about": "These values are gathered from the members' own records, and the series may have further members that aren't given here. A pair of members is compared in the methods that have both. The methods disagree on it if two put it in opposite orders, each by more than any stated margin, and it's otherwise too close to tell if one is within that margin. Signs are counted likewise. A percentage is null where the mean size is within the margin. Agreement between methods doesn't show that they're right.", "quantities": [{"quantity": "adsorption energy, in eV", "methods_and_checks": ["Plane-wave PAW DFT, with one adsorbate in a periodic slab's cell. A learned potential proposed the poses, r²SCAN+rVV10 relaxed the best, and the other functionals took its lowest structure, which they relaxed again on metals and left as it was elsewhere, so another form may be lower in them. Each value is for the lowest structure found in which the adsorbate stays whole, counted from the clean slab and the free adsorbate, and is negative for binding. A member that reacted in every start, or in effect in its lowest structure, is missing. Reactions weren't searched for and no barrier was calculated, so a member with no remark on a lower product may be only metastable too. Members can also differ in their cell, as each one's coverage shows, and unlike surfaces in their slab's thickness and in how fully they're ended. The methods beyond DFT are single points on r²SCAN+rVV10's structures. The RPA takes the whole slab and PBEsol's orbitals, and rSE adds renormalised single excitations. A CCSD(T)-corrected value is RPA+rSE's on the slab, or failing that r²SCAN+rVV10's, plus CCSD(T)'s difference from it on a capped cluster."], "members": [{"member": "H2O", "note": "0.8 per nm²; O bonded to the surface's Hf at 2.33 Å, hydrogen-bonded, reaching below the outermost atoms; in r²SCAN+rVV10 its class is unchecked against measurements; in RPA+rSE its class is unchecked against measurements", "RPA+rSE": -0.93, "RPA": -0.77, "r²SCAN+rVV10": -0.96, "rev-vdW-DF2": -0.8, "RPBE-D3": -0.66, "HSE06-D3": -0.85, "ωB97M-V": -0.9}, {"member": "H2S", "note": "0.8 per nm²; S bonded to the surface's Hf at 3.04 Å, reaching below the outermost atoms; in r²SCAN+rVV10 its class is unchecked against measurements; in RPA+rSE its class is unchecked against measurements", "RPA+rSE": -0.65, "RPA": -0.49, "r²SCAN+rVV10": -0.63, "rev-vdW-DF2": -0.55, "RPBE-D3": -0.56, "HSE06-D3": -0.7, "ωB97M-V": -0.65}], "agreement": {"margin": 0.05, "all methods": {"on_each_member's_sign": {"agree": 2, "disagree": 0}, "on_each_pair's_order": {"agree": 1, "disagree": 0}}, "RPA against RPA+rSE": {"on_each_member's_sign": {"agree": 2, "disagree": 0}, "on_each_pair's_order": {"agree": 1, "disagree": 0}, "mean_difference": 0.16, "mean_absolute_difference_as_percent_of_the_mean_size": 20.3, "mean_absolute_difference_in_changes_between_members_as_percent_of_their_mean_size": 0.0}, "r²SCAN+rVV10 against RPA+rSE": {"on_each_member's_sign": {"agree": 2, "disagree": 0}, "on_each_pair's_order": {"agree": 1, "disagree": 0}, "mean_difference": -0.005, "mean_absolute_difference_as_percent_of_the_mean_size": 3.2, "mean_absolute_difference_in_changes_between_members_as_percent_of_their_mean_size": 17.9}, "rev-vdW-DF2 against RPA+rSE": {"on_each_member's_sign": {"agree": 2, "disagree": 0}, "on_each_pair's_order": {"agree": 1, "disagree": 0}, "mean_difference": 0.115, "mean_absolute_difference_as_percent_of_the_mean_size": 14.6, "mean_absolute_difference_in_changes_between_members_as_percent_of_their_mean_size": 10.7}, "RPBE-D3 against RPA+rSE": {"on_each_member's_sign": {"agree": 2, "disagree": 0}, "on_each_pair's_order": {"agree": 1, "disagree": 0}, "mean_difference": 0.18, "mean_absolute_difference_as_percent_of_the_mean_size": 22.8, "mean_absolute_difference_in_changes_between_members_as_percent_of_their_mean_size": 64.3}, "HSE06-D3 against RPA+rSE": {"on_each_member's_sign": {"agree": 2, "disagree": 0}, "on_each_pair's_order": {"agree": 1, "disagree": 0}, "mean_difference": 0.015, "mean_absolute_difference_as_percent_of_the_mean_size": 8.2, "mean_absolute_difference_in_changes_between_members_as_percent_of_their_mean_size": 46.4}, "ωB97M-V against RPA+rSE": {"on_each_member's_sign": {"agree": 2, "disagree": 0}, "on_each_pair's_order": {"agree": 1, "disagree": 0}, "mean_difference": 0.015, "mean_absolute_difference_as_percent_of_the_mean_size": 1.9, "mean_absolute_difference_in_changes_between_members_as_percent_of_their_mean_size": 10.7}}}]}